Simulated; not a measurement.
{"material": "P6₃/mmc Mg₃BN₃(10-10) on R-3m MgAl₂Se₄(0001)", "family": "junctions of semiconductors and insulators", "design": {"substrate": "MgAl2Se4", "film": "Mg3BN3", "fit": 1}, "method": "One abrupt interface between two stoichiometric slabs in vacuum, at 0 K, with the film strained to the substrate. Indices are on the axes of each space group's standard setting. Each crystal was relaxed beforehand in r²SCAN+rVV10 in VASP. The learned potential PET-MAD ranked its faces and endings, and with D3 chose the arrangement, and but for magnetic metals and some other magnets set the film's thinning and inner displacements and each slab's far face, which DFT holds as they are. r²SCAN+rVV10 in our DFT code (PAW, 480 eV, dipole correction) relaxed up to 6 Å on each side of the interface, and the same atoms of each slab alone, for up to three pairs of endings. The values are those of the pair with the highest work of separation less the cost of its two cuts, which is the potential's less what the bare slabs gain in DFT. Band edges are those of the unstrained bulk crystals in HSE06, plus any spin–orbit shift from r²SCAN in VASP, lined up by the atoms' potentials in each slab's middle, and followed to the interface along any field there.", "check_against_measurements": {"summary": "The valence offsets were compared with published measurements on 103 pairs, whatever face was measured, and the conduction offsets on 40, many of them derived from measured gaps. They were 0.91 and 0.93 eV off (root mean square). Half of the valence offsets were within 0.38 eV, but 19 missed by over 1 eV, and the worst by 3.9 eV. Sorted afterwards, those with a face that is said to be made neutral by a partly filled plane, or with a warning of a field, did no better than predicting no change, and those with a gap of over 6 eV were about 1.2 eV off. The work and the dipole are unchecked. About a fifth of the library was added after this comparison: most of its magnets, ordered alloys and semimetals, every crystal of over 24 atoms, and those with Pr, Nd or a noble gas.", "properties": {"valence offset": {"bar": "missed, with a mean error in a change of 0.92 eV, against a bar of 0.35 and 1.76 for predicting no change", "least_change_taken_as_resolved": "0.95 eV"}, "conduction offset": {"bar": "missed, with a mean error in a change of 0.70 eV, against a bar of 0.35 and 1.42 for predicting no change", "least_change_taken_as_resolved": "0.95 eV"}}}, "known_limit": "Our DFT code often warns that a k-mesh, which is shifted off Γ, lacks the crystal's symmetry. For 107 bulk crystals with that warning, the HSE06 gaps were within 0.1 eV of VASP's. Its effect on the slabs is untested.", "warnings": ["Nothing tests how far the two crystals would react in time, or whether this interface could be grown. Other faces, endings or oxygen contents can give very different values."], "substrate": {"formula": "MgAl2Se4", "space_group": "R-3m", "lattice_lengths_A": [3.874, 3.874, 38.571], "face": "(0001)", "cells_in_the_ending": 1, "outer_planes_before_relaxing": "Se, Al at 1.1 Å", "on_the_relaxed_bare_face": "each element's outermost atom lies at a depth of 0.0 Å for Se, 1.1 Å for Al and 4.8 Å for Mg", "hse06_gap_eV": 1.96, "r2scan_rvv10_gap_without_spin_orbit_coupling_eV": 1.75, "spin_orbit_coupling_included": true, "bare_ionisation_energy_eV": 5.38, "bare_electron_affinity_eV": 3.43}, "film": {"formula": "Mg3BN3", "space_group": "P6_3/mmc", "lattice_lengths_A": [3.521, 3.521, 15.99], "face": "(10-10)", "cells_in_the_ending": 1, "outer_planes_before_relaxing": "Mg₂N, Mg₂B₂N₄ at 1.0 Å, Mg₂N at 2.0 Å", "on_the_relaxed_bare_face": "each element's outermost atom lies at a depth of 0.0 Å for N, 0.0 Å for Mg and 1.0 Å for B", "note": "The lattice lengths are the unstrained crystal's, and the bare levels the strained film's.", "hse06_gap_eV": 2.58, "r2scan_rvv10_gap_without_spin_orbit_coupling_eV": 1.81, "spin_orbit_coupling_included": false, "bare_ionisation_energy_eV": 4.44, "bare_electron_affinity_eV": 1.86}, "fit": "2 cells of Mg₃BN₃(10-10) on 8 of MgAl₂Se₄(0001), with [1-210] along [10-10], in 104.0 Å² and 280 atoms; the film is strained by −3.1% and −4.7% in the plane and +3.5% along its normal", "values": {"valence_offset_eV": 0.96, "conduction_offset_eV": 1.58, "work_of_separation_J_per_m2": 0.3, "shortest_distance_across_A": 2.88, "interface_dipole_eV": 0.01, "alignment": "staggered (type II), with the lower conduction edge in MgAl₂Se₄ and the higher valence edge in Mg₃BN₃"}, "standard_errors": {}, "definitions": {"valence_offset_eV": "The film's valence edge less the substrate's.", "conduction_offset_eV": "The film's conduction edge less the substrate's.", "work_of_separation_J_per_m2": "The energy to part the interface into two relaxed slabs, with the film still strained.", "shortest_distance_across_A": "The shortest distance between an atom of the substrate and one of the film.", "interface_dipole_eV": "How far joining raises the film's levels against the substrate's, from where a common vacuum level puts them."}, "search": ["the learned potential PET-MAD, with D3's dispersion, relaxed 32 placings, and has a work of separation of 0.39 J/m² for this one", "MgAl₂Se₄ ends, before relaxing and in one cell of its face, in Se, Al at 1.1 Å", "Mg₃BN₃ ends, before relaxing and in one cell of its face, in Mg₂N, Mg₂B₂N₄ at 1.0 Å, Mg₂N at 2.0 Å"], "other_endings": [], "bonding": "shortest distance across 2.88 Å (Mg–Se, the film's atom first); contacts within 1.17 times their covalent radii and 0.7 Å of both atoms' shortest: Mg–Se 3.8 per nm² at 2.88–2.90 Å", "structure": {"cell_A": [[0.0, 6.71, 0.0], [-15.497, 0.0, 0.0], [0.0, 0.0, 56.0]], "symbols": "Se Al Se Mg Se Al Se Se Al Se Mg Se Al Se Se Al Se Mg Se Al Se Se Al Se Mg Se Al Se Se Al Se Mg Se Al Se Se Al Se Mg Se Al Se Se Al Se Mg Se Al Se Se Al Se Mg Se Al Se Se Al Se Mg Se Al Se Se Al Se Mg Se Al Se Se Al Se Mg Se Al Se Se Al Se Mg Se Al Se Se Al Se Mg Se Al Se Se Al Se Mg Se Al Se Se Al Se Mg Se Al Se Se Al Se Mg Se Al Se Mg Mg N Mg Mg B B N N N N Mg Mg N Mg Mg N Mg Mg B B N N N N Mg Mg N Mg Mg N Mg Mg B B N N N N Mg Mg N Mg Mg N Mg Mg B B N N N N Mg Mg N Mg Mg N Mg Mg B B N N N N Mg Mg N Mg Mg N Mg Mg B B N N N N Mg Mg N Mg Mg N Mg Mg B B N N N N Mg Mg N Mg Mg N Mg Mg B B N N N N Mg Mg N Mg Mg N Mg Mg B B N N N N Mg Mg N Mg Mg N Mg Mg B B N N N N Mg Mg N Mg Mg N Mg Mg B B N N N N Mg Mg N Mg Mg N Mg Mg B B N N N N Mg Mg N", "substrate_atoms": 112, "positions_from_the_learned_potential_A": [[-9.68, 1.1, 6.53], [-11.62, 2.22, 7.59], [-11.62, 2.24, 9.87], [-9.69, 1.12, 11.3], [-9.69, 3.36, 12.74], [-11.62, 0.0, 15.02], [-9.69, 1.12, 16.07], [-9.69, 3.36, 19.39], [-9.69, 1.12, 20.44], [-9.69, 1.12, 22.73], [-11.62, 0.0, 24.16], [-11.62, 2.23, 25.64], [-11.61, 2.24, 27.92], [-11.62, 6.71, 29.02], [-11.62, 4.46, 6.53], [-13.56, 5.58, 7.59], [-13.56, 5.59, 9.87], [-11.62, 4.47, 11.3], [-11.62, 6.71, 12.74], [-13.56, 3.36, 15.02], [-11.62, 4.47, 16.07], [-11.62, 6.71, 19.39], [-11.62, 4.47, 20.44], [-11.62, 4.47, 22.73], [-13.56, 3.36, 24.16], [-13.56, 5.59, 25.64], [-13.51, 5.57, 27.92], [-13.55, 3.35, 29.0], [-5.81, 1.1, 6.53], [-7.75, 2.22, 7.59], [-7.75, 2.24, 9.87], [-5.81, 1.12, 11.3], [-5.81, 3.36, 12.74], [-7.75, 0.0, 15.02], [-5.81, 1.12, 16.07], [-5.81, 3.36, 19.39], [-5.81, 1.12, 20.44], [-5.81, 1.12, 22.73], [-7.75, 0.0, 24.16], [-7.75, 2.24, 25.64], [-7.8, 2.22, 27.92], [-7.76, 6.71, 29.0], [-7.74, 4.46, 6.53], [-9.68, 5.58, 7.59], [-9.68, 5.59, 9.87], [-7.75, 4.47, 11.3], [-7.75, 6.71, 12.74], [-9.69, 3.36, 15.02], [-7.75, 4.47, 16.07], [-7.75, 6.71, 19.39], [-7.75, 4.47, 20.44], [-7.75, 4.47, 22.73], [-9.69, 3.36, 24.16], [-9.69, 5.59, 25.64], [-9.7, 5.59, 27.92], [-9.69, 3.36, 29.02], [-1.93, 1.1, 6.53], [-3.87, 2.22, 7.59], [-3.87, 2.24, 9.87], [-1.94, 1.12, 11.3], [-1.94, 3.36, 12.74], [-3.87, 0.0, 15.02], [-1.94, 1.12, 16.07], [-1.94, 3.36, 19.39], [-1.94, 1.12, 20.44], [-1.94, 1.12, 22.73], [-3.87, 0.0, 24.16], [-3.87, 2.25, 25.62], [-3.86, 2.24, 27.9], [-3.97, 6.7, 28.88], [-3.87, 4.46, 6.53], [-5.81, 5.58, 7.59], [-5.81, 5.59, 9.87], [-3.87, 4.47, 11.3], [-3.87, 6.71, 12.74], [-5.81, 3.36, 15.02], [-3.87, 4.47, 16.07], [-3.87, 6.71, 19.39], [-3.87, 4.47, 20.44], [-3.87, 4.47, 22.73], [-5.81, 3.36, 24.16], [-5.84, 5.58, 25.55], [-5.88, 5.64, 27.8], [-5.81, 3.4, 28.92], [-13.56, 1.1, 6.53], [-15.49, 2.22, 7.59], [-15.5, 2.24, 9.87], [-13.56, 1.12, 11.3], [-13.56, 3.36, 12.74], [-0.0, 0.0, 15.02], [-13.56, 1.12, 16.07], [-13.56, 3.36, 19.39], [-13.56, 1.12, 20.44], [-13.56, 1.12, 22.73], [0.0, 0.0, 24.16], [-15.47, 2.23, 25.54], [-15.43, 2.29, 27.8], [-15.5, 0.05, 28.92], [-15.49, 4.46, 6.53], [-1.93, 5.58, 7.59], [-1.94, 5.59, 9.87], [0.0, 4.47, 11.3], [-0.0, 6.71, 12.74], [-1.94, 3.36, 15.02], [-15.5, 4.47, 16.07], [-0.0, 6.71, 19.39], [0.0, 4.47, 20.44], [-15.5, 4.47, 22.73], [-1.94, 3.36, 24.16], [-1.94, 5.6, 25.62], [-1.95, 5.6, 27.9], [-1.85, 3.35, 28.87], [-12.59, 5.52, 49.47], [-8.71, 5.53, 49.45], [-10.65, 5.52, 49.45], [-2.91, 3.84, 48.25], [-10.66, 3.85, 48.4], [-14.71, 3.84, 48.51], [-6.58, 3.84, 48.5], [-0.52, 3.84, 48.35], [-13.35, 3.84, 48.56], [-7.93, 3.85, 48.55], [-5.27, 3.84, 48.36], [-0.91, 5.52, 47.25], [-4.89, 5.52, 47.26], [-2.9, 5.52, 47.25], [-12.66, 3.84, 46.45], [-8.65, 3.84, 46.45], [-10.65, 3.84, 46.39], [-2.91, 5.52, 45.24], [-10.65, 5.52, 45.25], [-14.52, 5.52, 45.25], [-6.79, 5.52, 45.25], [-0.35, 5.53, 45.2], [-13.19, 5.52, 45.3], [-8.12, 5.52, 45.29], [-5.46, 5.51, 45.21], [-0.93, 3.85, 44.13], [-4.88, 3.83, 44.14], [-2.91, 3.84, 44.15], [-12.63, 2.16, 43.22], [-8.68, 2.17, 43.22], [-10.65, 2.17, 43.2], [-2.91, 3.84, 42.12], [-10.66, 3.84, 42.08], [-14.53, 3.85, 42.1], [-6.78, 3.84, 42.1], [-0.36, 3.84, 42.09], [-13.2, 3.84, 42.11], [-8.11, 3.84, 42.1], [-5.45, 3.84, 42.1], [-0.93, 5.53, 40.98], [-4.88, 5.51, 40.98], [-2.91, 5.52, 40.99], [-12.63, 3.83, 40.06], [-8.68, 3.85, 40.06], [-10.65, 3.84, 40.05], [-2.91, 5.52, 38.96], [-10.66, 5.52, 38.92], [-14.53, 5.52, 38.95], [-6.78, 5.52, 38.94], [-0.36, 5.52, 38.94], [-13.2, 5.52, 38.95], [-8.11, 5.52, 38.94], [-5.45, 5.52, 38.94], [-0.93, 3.85, 37.82], [-4.88, 3.83, 37.83], [-2.91, 3.84, 37.84], [-12.63, 2.16, 36.92], [-8.67, 2.16, 36.92], [-10.65, 2.16, 36.91], [-2.92, 3.85, 35.8], [-10.66, 3.84, 35.8], [-14.53, 3.83, 35.8], [-6.78, 3.85, 35.8], [-0.36, 3.83, 35.77], [-13.2, 3.83, 35.84], [-8.1, 3.84, 35.84], [-5.44, 3.86, 35.76], [-0.9, 5.52, 34.66], [-4.9, 5.52, 34.55], [-2.9, 5.53, 34.68], [-12.65, 3.88, 33.78], [-8.65, 3.78, 33.78], [-10.65, 3.84, 33.77], [-3.08, 2.2, 32.68], [-10.82, 2.16, 32.78], [-14.27, 2.18, 32.53], [-6.78, 2.13, 32.62], [-0.13, 2.19, 32.5], [-12.97, 2.15, 32.69], [-8.08, 2.15, 32.76], [-5.42, 2.13, 32.55], [-1.03, 3.78, 31.56], [-4.91, 3.89, 31.57], [-2.98, 3.89, 31.64], [-12.59, 2.16, 49.47], [-8.71, 2.17, 49.45], [-10.65, 2.17, 49.45], [-2.91, 0.49, 48.25], [-10.66, 0.49, 48.4], [-14.71, 0.49, 48.51], [-6.58, 0.49, 48.5], [-0.52, 0.49, 48.35], [-13.35, 0.49, 48.56], [-7.93, 0.49, 48.55], [-5.27, 0.48, 48.36], [-0.91, 2.17, 47.25], [-4.89, 2.16, 47.26], [-2.9, 2.17, 47.25], [-12.66, 0.49, 46.45], [-8.65, 0.49, 46.45], [-10.65, 0.49, 46.39], [-2.91, 2.17, 45.24], [-10.65, 2.17, 45.25], [-14.52, 2.17, 45.25], [-6.79, 2.16, 45.25], [-0.35, 2.17, 45.2], [-13.19, 2.16, 45.3], [-8.12, 2.17, 45.29], [-5.46, 2.16, 45.21], [-0.93, 0.5, 44.13], [-4.88, 0.48, 44.14], [-2.91, 0.49, 44.15], [-12.63, 5.51, 43.22], [-8.68, 5.53, 43.22], [-10.65, 5.52, 43.2], [-2.91, 0.49, 42.12], [-10.66, 0.49, 42.08], [-14.53, 0.49, 42.1], [-6.78, 0.49, 42.1], [-0.36, 0.49, 42.09], [-13.2, 0.49, 42.11], [-8.11, 0.49, 42.1], [-5.45, 0.49, 42.1], [-0.93, 2.17, 40.98], [-4.88, 2.16, 40.98], [-2.91, 2.17, 40.99], [-12.63, 0.48, 40.06], [-8.68, 0.5, 40.06], [-10.65, 0.49, 40.05], [-2.91, 2.17, 38.96], [-10.66, 2.17, 38.92], [-14.53, 2.17, 38.95], [-6.78, 2.17, 38.94], [-0.36, 2.16, 38.94], [-13.2, 2.17, 38.95], [-8.11, 2.16, 38.94], [-5.45, 2.17, 38.94], [-0.93, 0.5, 37.82], [-4.88, 0.48, 37.83], [-2.91, 0.49, 37.84], [-12.64, 5.51, 36.93], [-8.68, 5.51, 36.92], [-10.66, 5.52, 36.91], [-2.91, 0.49, 35.8], [-10.67, 0.48, 35.8], [-14.53, 0.49, 35.8], [-6.78, 0.47, 35.8], [-0.36, 0.51, 35.76], [-13.2, 0.48, 35.84], [-8.11, 0.48, 35.85], [-5.45, 0.47, 35.76], [-0.91, 2.17, 34.56], [-4.91, 2.16, 34.66], [-2.91, 2.17, 34.68], [-12.66, 0.43, 33.77], [-8.66, 0.53, 33.79], [-10.66, 0.48, 33.77], [-2.73, 5.56, 32.68], [-10.49, 5.51, 32.78], [-14.53, 5.49, 32.62], [-7.04, 5.53, 32.53], [-0.39, 5.49, 32.56], [-13.23, 5.5, 32.76], [-8.34, 5.51, 32.69], [-5.69, 5.54, 32.5], [-0.9, 0.54, 31.57], [-4.78, 0.42, 31.56], [-2.83, 0.54, 31.64]], "relaxed_positions_A": [[-9.68, 1.1, 6.53], [-11.62, 2.22, 7.59], [-11.62, 2.24, 9.87], [-9.69, 1.12, 11.3], [-9.69, 3.36, 12.74], [-11.62, 0.0, 15.02], [-9.69, 1.12, 16.07], [-9.69, 3.36, 19.39], [-9.69, 1.12, 20.44], [-9.69, 1.12, 22.73], [-11.62, 0.0, 24.16], [-11.62, 2.23, 25.62], [-11.62, 2.23, 27.91], [-11.61, 6.71, 29.0], [-11.62, 4.46, 6.53], [-13.56, 5.58, 7.59], [-13.56, 5.59, 9.87], [-11.62, 4.47, 11.3], [-11.62, 6.71, 12.74], [-13.56, 3.36, 15.02], [-11.62, 4.47, 16.07], [-11.62, 6.71, 19.39], [-11.62, 4.47, 20.44], [-11.62, 4.47, 22.73], [-13.56, 3.36, 24.16], [-13.56, 5.59, 25.63], [-13.52, 5.57, 27.92], [-13.56, 3.34, 28.97], [-5.81, 1.1, 6.53], [-7.75, 2.22, 7.59], [-7.75, 2.24, 9.87], [-5.81, 1.12, 11.3], [-5.81, 3.36, 12.74], [-7.75, 0.0, 15.02], [-5.81, 1.12, 16.07], [-5.81, 3.36, 19.39], [-5.81, 1.12, 20.44], [-5.81, 1.12, 22.73], [-7.75, 0.0, 24.16], [-7.75, 2.24, 25.63], [-7.79, 2.22, 27.92], [-7.75, 6.7, 28.97], [-7.74, 4.46, 6.53], [-9.68, 5.58, 7.59], [-9.68, 5.59, 9.87], [-7.75, 4.47, 11.3], [-7.75, 6.71, 12.74], [-9.69, 3.36, 15.02], [-7.75, 4.47, 16.07], [-7.75, 6.71, 19.39], [-7.75, 4.47, 20.44], [-7.75, 4.47, 22.73], [-9.69, 3.36, 24.16], [-9.69, 5.59, 25.62], [-9.69, 5.59, 27.91], [-9.7, 3.36, 29.0], [-1.93, 1.1, 6.53], [-3.87, 2.22, 7.59], [-3.87, 2.24, 9.87], [-1.94, 1.12, 11.3], [-1.94, 3.36, 12.74], [-3.87, 0.0, 15.02], [-1.94, 1.12, 16.07], [-1.94, 3.36, 19.39], [-1.94, 1.12, 20.44], [-1.94, 1.12, 22.73], [-3.87, 0.0, 24.16], [-3.87, 2.25, 25.62], [-3.85, 2.21, 27.92], [-3.95, 6.68, 28.91], [-3.87, 4.46, 6.53], [-5.81, 5.58, 7.59], [-5.81, 5.59, 9.87], [-3.87, 4.47, 11.3], [-3.87, 6.71, 12.74], [-5.81, 3.36, 15.02], [-3.87, 4.47, 16.07], [-3.87, 6.71, 19.39], [-3.87, 4.47, 20.44], [-3.87, 4.47, 22.73], [-5.81, 3.36, 24.16], [-5.84, 5.58, 25.52], [-5.85, 5.63, 27.79], [-5.82, 3.39, 28.9], [-13.56, 1.1, 6.53], [-15.49, 2.22, 7.59], [-15.5, 2.24, 9.87], [-13.56, 1.12, 11.3], [-13.56, 3.36, 12.74], [0.0, 0.0, 15.02], [-13.56, 1.12, 16.07], [-13.56, 3.36, 19.39], [-13.56, 1.12, 20.44], [-13.56, 1.12, 22.73], [0.0, 0.0, 24.16], [-15.47, 2.22, 25.52], [-15.46, 2.28, 27.79], [-15.49, 0.03, 28.9], [-15.49, 4.46, 6.53], [-1.93, 5.58, 7.59], [-1.94, 5.59, 9.87], [0.0, 4.47, 11.3], [0.0, 6.71, 12.74], [-1.94, 3.36, 15.02], [-15.5, 4.47, 16.07], [0.0, 6.71, 19.39], [0.0, 4.47, 20.44], [-15.5, 4.47, 22.73], [-1.94, 3.36, 24.16], [-1.94, 5.6, 25.62], [-1.96, 5.56, 27.92], [-1.86, 3.32, 28.91], [-12.58, 5.53, 49.48], [-8.71, 5.53, 49.46], [-10.64, 5.53, 49.46], [-2.9, 3.85, 48.26], [-10.66, 3.85, 48.41], [-14.71, 3.85, 48.52], [-6.57, 3.85, 48.51], [-0.52, 3.85, 48.36], [-13.35, 3.85, 48.57], [-7.93, 3.85, 48.56], [-5.27, 3.84, 48.37], [-0.9, 5.53, 47.26], [-4.89, 5.52, 47.26], [-2.9, 5.53, 47.26], [-12.65, 3.85, 46.46], [-8.65, 3.85, 46.46], [-10.65, 3.85, 46.4], [-2.9, 5.53, 45.25], [-10.65, 5.53, 45.26], [-14.51, 5.53, 45.26], [-6.79, 5.52, 45.26], [-0.35, 5.53, 45.21], [-13.18, 5.53, 45.31], [-8.12, 5.53, 45.3], [-5.46, 5.52, 45.22], [-0.93, 3.86, 44.14], [-4.88, 3.84, 44.15], [-2.9, 3.85, 44.16], [-12.63, 2.16, 43.23], [-8.68, 2.18, 43.23], [-10.65, 2.17, 43.21], [-2.91, 3.85, 42.13], [-10.65, 3.85, 42.09], [-14.53, 3.85, 42.11], [-6.78, 3.85, 42.11], [-0.36, 3.85, 42.1], [-13.2, 3.85, 42.11], [-8.11, 3.85, 42.11], [-5.45, 3.85, 42.11], [-0.93, 5.54, 40.99], [-4.88, 5.52, 40.99], [-2.9, 5.53, 41.0], [-12.63, 3.84, 40.07], [-8.68, 3.86, 40.07], [-10.65, 3.85, 40.06], [-2.91, 5.53, 38.97], [-10.65, 5.53, 38.93], [-14.53, 5.53, 38.95], [-6.78, 5.53, 38.95], [-0.36, 5.53, 38.94], [-13.2, 5.53, 38.96], [-8.11, 5.53, 38.95], [-5.45, 5.53, 38.95], [-0.93, 3.86, 37.83], [-4.88, 3.84, 37.84], [-2.9, 3.85, 37.85], [-12.64, 2.17, 36.93], [-8.67, 2.16, 36.93], [-10.65, 2.17, 36.91], [-2.91, 3.86, 35.8], [-10.65, 3.84, 35.8], [-14.53, 3.84, 35.8], [-6.78, 3.85, 35.8], [-0.37, 3.84, 35.77], [-13.2, 3.84, 35.83], [-8.11, 3.84, 35.83], [-5.45, 3.86, 35.77], [-0.9, 5.53, 34.66], [-4.91, 5.53, 34.58], [-2.91, 5.54, 34.67], [-12.66, 3.88, 33.78], [-8.65, 3.8, 33.78], [-10.65, 3.84, 33.77], [-3.05, 2.22, 32.67], [-10.8, 2.16, 32.77], [-14.28, 2.19, 32.54], [-6.81, 2.16, 32.61], [-0.13, 2.2, 32.51], [-12.97, 2.16, 32.68], [-8.12, 2.16, 32.73], [-5.45, 2.17, 32.56], [-1.0, 3.82, 31.62], [-4.9, 3.91, 31.59], [-2.96, 3.91, 31.6], [-12.58, 2.17, 49.48], [-8.71, 2.18, 49.46], [-10.64, 2.17, 49.46], [-2.9, 0.49, 48.26], [-10.66, 0.5, 48.41], [-14.71, 0.49, 48.52], [-6.57, 0.49, 48.51], [-0.52, 0.5, 48.36], [-13.35, 0.49, 48.57], [-7.93, 0.5, 48.56], [-5.27, 0.49, 48.37], [-0.9, 2.17, 47.26], [-4.89, 2.17, 47.26], [-2.9, 2.17, 47.26], [-12.65, 0.49, 46.46], [-8.65, 0.5, 46.46], [-10.65, 0.5, 46.4], [-2.9, 2.17, 45.25], [-10.65, 2.17, 45.26], [-14.51, 2.18, 45.26], [-6.79, 2.17, 45.26], [-0.35, 2.18, 45.21], [-13.18, 2.17, 45.31], [-8.12, 2.17, 45.3], [-5.46, 2.16, 45.22], [-0.93, 0.5, 44.14], [-4.88, 0.49, 44.15], [-2.9, 0.5, 44.16], [-12.63, 5.52, 43.23], [-8.68, 5.54, 43.23], [-10.65, 5.53, 43.21], [-2.91, 0.5, 42.13], [-10.65, 0.5, 42.09], [-14.53, 0.5, 42.11], [-6.78, 0.5, 42.11], [-0.36, 0.49, 42.1], [-13.2, 0.5, 42.11], [-8.11, 0.49, 42.11], [-5.45, 0.49, 42.11], [-0.93, 2.18, 40.99], [-4.88, 2.16, 40.99], [-2.9, 2.17, 41.0], [-12.63, 0.49, 40.07], [-8.68, 0.5, 40.07], [-10.65, 0.49, 40.06], [-2.91, 2.17, 38.97], [-10.65, 2.17, 38.93], [-14.53, 2.17, 38.95], [-6.78, 2.17, 38.95], [-0.36, 2.17, 38.94], [-13.2, 2.17, 38.96], [-8.11, 2.17, 38.95], [-5.45, 2.17, 38.95], [-0.93, 0.5, 37.83], [-4.88, 0.49, 37.84], [-2.9, 0.5, 37.85], [-12.64, 5.52, 36.93], [-8.67, 5.52, 36.92], [-10.66, 5.52, 36.91], [-2.91, 0.51, 35.8], [-10.66, 0.49, 35.8], [-14.53, 0.5, 35.8], [-6.78, 0.49, 35.8], [-0.36, 0.51, 35.76], [-13.19, 0.49, 35.83], [-8.11, 0.49, 35.83], [-5.44, 0.49, 35.77], [-0.9, 2.18, 34.58], [-4.91, 2.17, 34.66], [-2.9, 2.18, 34.67], [-12.66, 0.44, 33.78], [-8.65, 0.53, 33.78], [-10.66, 0.49, 33.77], [-2.77, 5.58, 32.67], [-10.5, 5.52, 32.77], [-14.5, 5.52, 32.61], [-7.03, 5.54, 32.54], [-0.36, 5.53, 32.56], [-13.19, 5.52, 32.73], [-8.34, 5.52, 32.68], [-5.68, 5.56, 32.51], [-0.92, 0.55, 31.59], [-4.81, 0.46, 31.62], [-2.86, 0.56, 31.6]], "largest_force_eV_per_A": 0.015}, "run_times": ["structure search with the learned potential PET-MAD and D3 (280 atoms): 849 s on 16 vCPUs (AMD EPYC).", "r²SCAN+rVV10 potentials and edges of a bulk crystal in our DFT code, 2 runs (7 to 14 atoms): 5 to 10 s each on 16 vCPUs (AMD EPYC).", "HSE06 band edges of a bulk crystal in our DFT code, 2 runs (7 to 14 atoms): 7 to 10 s each on 16 vCPUs (AMD EPYC).", "r²SCAN+rVV10 relaxation of a slab in our DFT code, 3 runs (112 to 280 atoms): 176 to 1,063 s each on 16 vCPUs (AMD EPYC, Intel Xeon).", "r²SCAN+rVV10 single point of a slab in our DFT code, 3 runs (112 to 280 atoms): 79 to 408 s each on 16 vCPUs (AMD EPYC)."]}